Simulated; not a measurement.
{"material": "amorphous Si₈₅Mg₁₅ oxynitride with 19% N", "family": "silicate, aluminate and oxynitride glasses", "design": {"Al": 0, "Mg": 15, "Sr": 0, "La": 0, "Y": 0, "Sc": 0, "Ta": 0, "Ti": 0, "nitrogen": 19}, "nominal_atomic_percent": {"Si": 31.6, "Mg": 5.58, "O": 50.88, "N": 11.94}, "method": "One small cell of this glass, which a learned potential quenched from the melt. r²SCAN in the DFT code relaxed the atoms without spin, in a cell whose volume the potential had set, and HSE06 was run on the result. A gap lies between a cell's highest filled and lowest empty levels at Γ, so tail and defect states count. The formation energy is from the elements' crystals and O₂ and N₂ molecules, with no correction. The quench is many orders of magnitude faster than any real melt's, and the glass has no hydrogen or pores, so a deposited film may be denser or lighter. This composition may crystallise, unmix or lose nitrogen when it is really melted.", "check_against_measurements": "None of these values has been checked against measurements.", "atoms_in_the_cell": {"Mg": 4, "N": 10, "O": 41, "Si": 26}, "shows_crystalline_order": false, "formation_energy_ev_per_atom": -2.464, "r2scan_gap_ev": 3.662, "hse06_gap_ev": 4.553, "relaxation": {"converged": true, "steps": 5, "energy_change_ev": -0.091, "largest_force_left_ev_per_angstrom": 0.045}, "structure_from_the_learned_potential": {"cubic_cell_side_angstrom": 10.271, "positions_angstrom": {"Mg": [[4.127, 7.076, 4.069], [1.747, 4.534, 4.721], [7.743, 8.904, 2.264], [3.681, 5.045, 6.764]], "N": [[9.091, 8.768, 8.807], [8.688, 9.903, 0.744], [6.868, 9.748, 3.874], [2.847, 3.111, 1.67], [0.767, 3.578, 9.96], [0.177, 1.8, 1.914], [9.925, 1.117, 9.561], [0.978, 4.553, 2.421], [6.046, 6.65, 3.538], [8.601, 5.459, 3.268]], "O": [[3.145, 5.723, 0.907], [0.079, 6.259, 9.094], [5.416, 6.215, 10.069], [1.717, 8.219, 7.272], [2.498, 0.985, 4.893], [3.42, 0.578, 2.245], [4.151, 9.331, 4.284], [9.206, 8.731, 3.87], [4.866, 6.438, 5.875], [1.806, 5.64, 6.37], [4.075, 1.646, 7.198], [9.396, 3.897, 5.503], [8.936, 4.194, 8.334], [5.456, 2.215, 2.027], [0.285, 2.533, 7.346], [7.221, 0.447, 8.545], [7.866, 2.225, 6.801], [7.863, 2.266, 1.068], [6.027, 0.068, 6.303], [0.209, 7.163, 2.279], [7.358, 7.676, 5.676], [8.525, 10.008, 6.154], [3.182, 3.481, 5.567], [7.739, 6.565, 8.842], [3.567, 9.708, 8.517], [2.124, 1.526, 8.808], [6.475, 8.636, 9.89], [3.773, 4.754, 8.637], [4.31, 1.476, 10.086], [7.425, 7.044, 1.3], [6.565, 4.539, 1.737], [7.097, 5.001, 5.467], [4.923, 1.553, 4.678], [1.319, 9.071, 9.792], [9.7, 6.984, 6.802], [3.138, 5.467, 3.522], [7.519, 3.024, 3.652], [1.602, 9.284, 3.263], [9.236, 5.165, 0.756], [1.028, 7.394, 4.809], [3.2, 7.286, 9.224]], "Si": [[9.133, 3.234, 7.008], [9.195, 7.155, 8.336], [8.177, 4.298, 4.466], [6.751, 7.034, 10.039], [7.069, 5.897, 2.484], [0.722, 2.234, 8.892], [10.115, 9.715, 9.768], [4.002, 1.868, 1.397], [0.451, 8.178, 3.54], [3.643, 1.955, 5.641], [1.015, 7.027, 6.4], [9.922, 5.604, 2.179], [6.359, 6.449, 5.198], [2.863, 10.245, 3.647], [5.541, 0.028, 4.714], [3.63, 1.054, 8.653], [7.733, 9.57, 9.532], [2.45, 8.568, 8.689], [9.221, 1.35, 0.909], [6.858, 2.983, 2.135], [2.718, 4.788, 2.127], [7.952, 9.031, 4.966], [3.86, 5.898, 9.715], [7.415, 0.661, 6.941], [1.085, 3.068, 1.406], [9.886, 4.769, 9.582]]}}, "structure_relaxed_by_dft": {"cubic_cell_side_angstrom": 10.271, "positions_angstrom": {"Mg": [[4.146, 7.087, 4.047], [1.798, 4.543, 4.709], [7.687, 8.87, 2.259], [3.708, 5.061, 6.766]], "N": [[9.094, 8.748, 8.817], [8.709, 9.904, 0.76], [6.863, 9.764, 3.878], [2.855, 3.121, 1.666], [0.74, 3.551, 9.991], [0.194, 1.764, 1.944], [9.905, 1.115, 9.566], [0.986, 4.544, 2.425], [6.078, 6.695, 3.522], [8.598, 5.452, 3.271]], "O": [[3.154, 5.725, 0.89], [0.093, 6.251, 9.076], [5.414, 6.206, 10.042], [1.703, 8.207, 7.279], [2.482, 1.023, 4.876], [3.413, 0.588, 2.247], [4.139, 9.349, 4.288], [9.194, 8.711, 3.871], [4.869, 6.461, 5.848], [1.815, 5.633, 6.372], [4.051, 1.656, 7.202], [9.367, 3.888, 5.516], [8.942, 4.195, 8.342], [5.451, 2.219, 2.025], [0.288, 2.541, 7.35], [7.222, 0.44, 8.554], [7.872, 2.211, 6.825], [7.874, 2.255, 1.093], [6.028, 0.069, 6.308], [0.23, 7.154, 2.298], [7.348, 7.695, 5.683], [8.527, 10.009, 6.164], [3.221, 3.499, 5.557], [7.732, 6.558, 8.803], [3.571, 9.715, 8.483], [2.104, 1.509, 8.831], [6.488, 8.627, 9.903], [3.751, 4.745, 8.632], [4.296, 1.458, 10.086], [7.428, 7.009, 1.267], [6.559, 4.536, 1.734], [7.08, 5.018, 5.467], [4.915, 1.552, 4.674], [1.339, 9.1, 9.783], [9.695, 6.964, 6.789], [3.15, 5.492, 3.506], [7.496, 3.038, 3.658], [1.59, 9.298, 3.262], [9.253, 5.187, 0.758], [1.036, 7.395, 4.817], [3.21, 7.284, 9.194]], "Si": [[9.131, 3.228, 7.021], [9.199, 7.138, 8.328], [8.158, 4.299, 4.478], [6.748, 7.018, 10.011], [7.069, 5.896, 2.474], [0.712, 2.228, 8.899], [10.122, 9.711, 9.776], [3.999, 1.873, 1.393], [0.445, 8.181, 3.552], [3.642, 1.966, 5.636], [1.015, 7.016, 6.404], [9.927, 5.594, 2.193], [6.359, 6.469, 5.19], [2.848, 10.269, 3.649], [5.537, 0.039, 4.721], [3.608, 1.056, 8.652], [7.749, 9.564, 9.54], [2.456, 8.57, 8.683], [9.233, 1.347, 0.93], [6.863, 2.984, 2.133], [2.721, 4.799, 2.116], [7.952, 9.043, 4.969], [3.848, 5.888, 9.697], [7.413, 0.65, 6.952], [1.089, 3.042, 1.442], [9.904, 4.765, 9.588]]}}, "run_times": ["a learned potential's quench at 7 K/ps in LAMMPS, 4 melts to a run, 4 runs (401 to 403 atoms): 2,702 to 4,484 s each on 4 vCPUs (AMD EPYC).", "a learned potential's quench of 6 small cells in LAMMPS (81 atoms): 214 s on 4 vCPUs (AMD EPYC).", "r²SCAN relaxation, 6 runs (81 to 83 atoms): 24 to 43 s each on 16 vCPUs (Intel Xeon).", "r²SCAN single point, 6 runs (81 to 83 atoms): 7 to 12 s each on 16 vCPUs (Intel Xeon).", "HSE06 single point, 6 runs (81 to 83 atoms): 19 to 23 s each on 16 vCPUs (Intel Xeon)."]}